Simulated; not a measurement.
{"property": "the binding of an adsorbed atom to a step, and its effect on the step's energy", "crystal": "fcc Cu", "terrace": "(111)", "step": "the A step (close-packed, with a square microfacet)", "guest": "S", "series": ["Adsorbed atoms at the A step (close-packed, with a square microfacet) on Cu(111), by the guest", "S adsorbed at steps, by the surface and its step"], "method": "Plane-wave PAW DFT in VASP 6.6.1, in r²SCAN+rVV10, PBEsol and RPBE, with the datasets S and Cu (made for PBE), a cutoff of 400 eV and 0.3 eV of first-order Methfessel–Paxton smearing, from which the energies are extrapolated to none. In rVV10, b is 11.95. PBEsol relaxed the atoms, keeping their symmetry, until no force passed 0.020 eV/Å, with rough real-space projectors and 8 k-points in the whole zone. Each method's energy is a single point on that structure, stretched to the method's own bulk lattice, on 21 k-points in PBEsol and as dense a mesh in the others. The runs have no spin. There is no spin–orbit, zero-point or thermal term. No reconstruction was tried, though some real faces and edges have one. The slab is a (557) vicinal face of 84 atoms, about 5 layers thick with its lowest 42 atoms held, whose terraces are 12.4 Å wide. It has one guest in each 7.6 Å along the steps. All sites share that cell and k-mesh, and the single points have a dipole correction.", "definitions": "The guest was relaxed from 4 hollow, bridge and top sites in the terrace's middle, and from 7 at the step: the hollows beside its edge or its foot, which is the lower terrace's first bare row, and the edge's bridges and tops. Of those starts, 4 were stopped after at most 15 steps, while still moving and over 0.5 eV above the lowest at the same place. Starts that ended alike are listed once, and one that slid to a repeat of a terrace's site nearer to a step is left out, though it can lie lower. Up to three sites at each place, within 0.15 eV of its lowest, then had each method's single point. No vibrations were calculated, so some sites may be saddles. Sites under the surface, at kinks or in place of a host's atom weren't tried, and may lie lower. The binding is the lowest energy in the terrace's middle less the lowest at the step, so a positive one means that the guest gathers at steps. The ratio of occupancies is the Boltzmann factor of that alone, for dilute guests in equilibrium. The change in the step's energy is for moving one guest from the terraces to each 7.6 Å of step. Distances are PBEsol's, with the edge and the terrace's plane taken at the unrelaxed sites, and neighbours' coordinates are along the step, across it towards the lower terrace, and up from the terrace. A change in the work function is from the clean slab's, is converged only to about 0.04 eV, and is left out where a run's density hadn't settled enough for that.", "known_errors": "This method missed our check against 30 observations of whether a guest gathers at steps, which asked it to beat always guessing steps. The sign of r²SCAN+rVV10's binding was right in 27 of the 29 that it was run on, and PBEsol's and RPBE's in 28 of 30, exactly as many as by that guess. Every wrong sign was that of a binding within about 0.06 eV of zero, and r²SCAN+rVV10's for Fe in Pt compared unlike magnetic states. The test is weak: only two of the observed guests stay on terraces, several were seen as rows and not as single atoms, and it doesn't test the binding's size. Those counts are for our usual k-mesh. On a denser one, r²SCAN+rVV10's binding of S on Cu(100) goes from just under zero to 0.02 eV, which makes that sign wrong too. The cell's size is the largest numerical error that we found. In PBEsol tests of guests on Cu, Mo and Ru, terraces about 1.5 times as wide moved the binding by 0.01 to 0.12 eV, which is 5 to 40% of those over 0.1 eV. From five to seven layers, that of Cu in Mo ranged from 0.30 to 0.35 eV. From five to eight, that of In in Cu fell from 0.13 to 0.09 eV, though on a denser k-mesh only from 0.11 to 0.10. Denser meshes moved four guests' bindings by at most 0.02 eV (17%), but that of S on a thinner slab of Cu(100) from 0.03 to 0.06 eV. For 40 guests on Cu and Ag that we chose for their sensitivity to the mesh, one 1.4 times as dense each way as our usual one moved the bindings by a median of 0.03 eV and by at most 0.05 eV, and those over 0.1 eV by 4 to 30%. On Al, a mesh 1.7 times as dense each way as our usual one moved them by up to 0.05 eV, which took that of Ag from 0.25 to 0.20 eV (20%). Relaxing in each method moved those of In and O on Cu, which have no spin, by under 0.01 eV (5%). In r²SCAN+rVV10 it lowered that of Mo in Cu, whose moment differs between methods, by 0.03 eV (19%). Randomly moved starts found no lower site in four cases.", "binding_to_the_step_eV": {"r²SCAN+rVV10": 0.49, "PBEsol": 0.5, "RPBE": 0.32}, "agreement": "The methods agree on its sign, and their range is 42% of their mean.", "lowest_at_the_step": {"r²SCAN+rVV10": "site 3", "PBEsol": "site 3", "RPBE": "site 3"}, "check_of_the_k_mesh": "On the relaxations' mesh, which is about 1.5 times as coarse each way, PBEsol's binding changes by +23 meV (5%), and its energies relative to the terrace by up to 23 meV.", "log10_of_the_ratio_of_the_best_step_site's_occupancy_to_the_best_terrace_site's": {"25 °C": {"r²SCAN+rVV10": 8.2, "PBEsol": 8.4, "RPBE": 5.4}, "200 °C": {"r²SCAN+rVV10": 5.2, "PBEsol": 5.3, "RPBE": 3.4}, "400 °C": {"r²SCAN+rVV10": 3.6, "PBEsol": 3.7, "RPBE": 2.4}}, "change_in_the_step's_energy_at_this_coverage_meV_per_ang": {"r²SCAN+rVV10": -64, "PBEsol": -66, "RPBE": -41}, "clean_step_energy_from_thicker_slabs_meV_per_ang": {"r²SCAN+rVV10": 132, "PBEsol": 125, "RPBE": 91}, "sites": [{"site": 1, "place": "on the terrace, in an fcc hollow", "nearest_atoms": "3 Cu of the terrace at 2.20 Å", "above_the_terrace's_plane_ang": 1.6, "energy_relative_to_the_lowest_on_the_terrace_eV": {"r²SCAN+rVV10": 0.0, "PBEsol": 0.0, "RPBE": 0.0}, "neighbours_from_the_guest_ang": ["Cu -1.33 -0.77 -1.57", "Cu 1.33 -0.77 -1.57", "Cu 0.00 1.52 -1.58"]}, {"site": 2, "place": "on the terrace, in an hcp hollow", "nearest_atoms": "3 Cu of the terrace at 2.19 to 2.21 Å", "above_the_terrace's_plane_ang": 1.62, "energy_relative_to_the_lowest_on_the_terrace_eV": {"r²SCAN+rVV10": 0.11, "PBEsol": 0.1, "RPBE": 0.1}}, {"site": 3, "place": "at the step", "nearest_atoms": "2 Cu of the edge at 2.27 Å, 2 Cu of the foot at 2.31 Å and 1 Cu of the terrace at 2.63 Å", "beyond_the_edge_ang": 1.8, "above_the_edge_ang": -0.15, "energy_relative_to_the_lowest_on_the_terrace_eV": {"r²SCAN+rVV10": -0.49, "PBEsol": -0.5, "RPBE": -0.32}, "neighbours_from_the_guest_ang": ["Cu -1.28 -1.87 0.07", "Cu 1.28 -1.87 0.07", "Cu -1.31 -0.29 -1.88", "Cu 1.31 -0.29 -1.88", "Cu 0.00 1.87 -1.85", "Cu 0.00 -2.54 -1.98"]}, {"site": 4, "place": "at the step, in an hcp hollow", "nearest_atoms": "2 Cu of the edge at 2.18 Å and 1 Cu of the terrace at 2.22 Å", "beyond_the_edge_ang": -0.65, "above_the_edge_ang": 1.54, "energy_above_this_place's_lowest_in_the_relaxations_eV": {"PBEsol": 0.32}}, {"site": 5, "place": "at the step, in an fcc hollow", "nearest_atoms": "1 Cu of the edge at 2.17 Å and 2 Cu of the terrace at 2.22 Å", "beyond_the_edge_ang": -1.28, "above_the_edge_ang": 1.53, "energy_above_this_place's_lowest_in_the_relaxations_eV": {"PBEsol": 0.42}}], "clean_slab_in_PBEsol": {"work_function_eV": 4.79, "atom_of_the_terrace": {"neighbours_within_3.0_ang": 9, "filled_d_states'_centre_relative_to_the_Fermi_level_eV": -2.6}, "atom_of_the_foot": {"neighbours_within_3.0_ang": 10, "filled_d_states'_centre_relative_to_the_Fermi_level_eV": -2.67}, "atom_of_the_edge": {"neighbours_within_3.0_ang": 7, "filled_d_states'_centre_relative_to_the_Fermi_level_eV": -2.42}}, "bulk_lattices_ang": {"r²SCAN+rVV10": {"a": 3.571}, "PBEsol": {"a": 3.57}, "RPBE": {"a": 3.677}}, "run_times": ["r²SCAN+rVV10 fit of a bulk lattice, in VASP (1 atoms): 269 s on 16 vCPUs (AMD EPYC).", "PBEsol fit of a bulk lattice, in VASP (1 atoms): 50 s on 16 vCPUs (AMD EPYC).", "RPBE fit of a bulk lattice, in VASP (1 atoms): 55 s on 16 vCPUs (AMD EPYC).", "PBEsol relaxation of a slab, in VASP (28 atoms): 550 s on 16 vCPUs (AMD EPYC).", "PBEsol relaxation of a slab, in VASP, 7 runs (85 atoms): 429 to 1,972 s each on 32 vCPUs (AMD EPYC, Intel Xeon).", "PBEsol relaxation of a slab, in VASP, which ended unfinished, 6 runs (85 atoms): 1,436 to 1,731 s each on 32 vCPUs (AMD EPYC, Intel Xeon).", "PBEsol single point of a slab, in VASP, 5 runs (84 to 85 atoms): 689 to 1,036 s each on 32 vCPUs (AMD EPYC, Intel Xeon).", "r²SCAN+rVV10 single point of a slab, in VASP, 3 runs (85 atoms): 1,044 to 1,983 s each on 32 vCPUs (AMD EPYC).", "RPBE single point of a slab, in VASP, 3 runs (85 atoms): 1,056 to 1,443 s each on 32 vCPUs (AMD EPYC)."]}